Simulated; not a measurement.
{"formula": "Bi2FeO6", "space_group": "P4_2/mnm", "property": "magnetic ground state among collinear orders", "method": {"name": "r²SCAN", "program": "dft", "known_error": "On oxides and halides that come out as metals without a U in our tests, it told rightly whether a magnet has a net moment or is an antiferromagnet in 25 of 44, and gave moments to 32 of 38 that have no magnetic order. Its competing phases and elements may have used any of our builds. Put on one zero, their energies agreed within 0.13 meV per atom in nine of ten, but about one magnetic run in fifty ended in another state."}, "notes": ["The moments are spins alone, and a site's is that within a sphere whose radius is about 0.4 of its atom's shortest bond.", "A label such as O2 counts that element's sites, in the structure's order.", "The values with spin–orbit coupling rest on a further run, with no atom moved and the spins started along c. All the others leave it out.", "Plain r²SCAN's moments in the antiferromagnetic metals that we tested were about right where the measured ones are large, but 1 to 2 μB too high where those are about 2 μB or less. Plain r²SCAN also gives moments, small or large, to many metals that have no magnetic order.", "Without a U, r²SCAN can turn an insulating oxide or halide with moments into a metal."], "caution": "Some of these results are doubtful; see the notes after them.", "structure": {"cell": {"a": 4.873, "c": 9.885}, "sites": [["Bi", "4e", 0, 0, 0.3337], ["Fe", "2a", 0, 0, 0], ["O", "4f", 0.2933, 0.2933, 0], ["O", "8j", 0.3126, 0.3126, 0.3429]], "relaxed_in": "r²SCAN", "starting_structure": "a guess, made by putting other elements into another crystal's structure, and relaxing or resizing it with learned potentials"}, "values": {"magnetic_order": "antiferromagnetic", "kind_of_order_is_decided_in_this_method": true, "net_moment_μB_per_formula_unit": 0.0, "site_moments_μB": {"Bi": [0.05, -0.05, 0.0], "Fe": [3.72, -3.72], "O2": [0.04, -0.04]}, "with_spin_orbit": {"sizes_of_spin_moments_μB": {"Fe": 3.71}}, "without_it_on_the_same_k_points": {"sizes_of_spin_moments_μB": {"Fe": 3.72}}, "list_of_orders": [{"order": "parallel spins", "energy_meV_per_magnetic_atom": 0}, {"order": "the ground state's order (spins opposed in 1/4 of the Fe–Fe pairs at 4.87 Å and 1/4 at 6.03 Å)", "energy_meV_per_magnetic_atom": 13.3}, {"order": "spins opposed in half of the Fe–Fe pairs at 4.87 Å and half at 6.03 Å", "energy_meV_per_magnetic_atom": 26}, {"order": "spins opposed in none of the Fe–Fe pairs at 4.87 Å and half at 6.03 Å", "energy_meV_per_magnetic_atom": 28}, {"order": "spins opposed in all of the Fe–Fe pairs at 4.87 Å and half at 6.03 Å", "energy_meV_per_magnetic_atom": 67}]}, "ground_state": {"method": "r²SCAN", "program": "dft", "energy_above_hull_meV_per_atom": 78}, "notes_on_the_results": {"notes": ["By their coarse meshes of k-points, the list's energies can be several meV off.", "In r²SCAN+U the crystal comes out ferromagnetic instead.", "Spins are opposed in 1/4 of the Fe–Fe pairs at 4.87 Å and in 1/4 at 6.03 Å. The spins form (101) layers 4.4 Å apart, two up and two down.", "This is the lowest state found from seven collinear starts. The list's distances and energies, per Fe, are from rougher runs with fewer k-points, on the structure relaxed from parallel spins. With the two compared states relaxed and with the full k-points, this state lies 8.8 meV per Fe below parallel spins. The list leaves out further states, from +72 up.", "In its magnetic order, a distortion shifts atoms by up to 0.06 Å, which is averaged out in the structure that is given. Before that averaging, Fe has 6 O at 1.96 to 2.09 Å."]}}